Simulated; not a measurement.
{"series": "Diffusion of Al along the Σ3 (112)[1-10] symmetric tilt boundary of metals", "what_changes": "the host", "about": "These values are gathered from the members' own records, and the series may have further members that aren't given here. A pair of members is compared in the methods that have both. The methods disagree on it if two put it in opposite orders, each by more than any stated margin, and it's otherwise too close to tell if one is within that margin. Signs are counted likewise. A percentage is null where the mean size is within the margin. Agreement between methods doesn't show that they're right.", "quantities": [{"quantity": "activation energy in the easiest direction, in eV", "methods_and_checks": ["r²SCAN forms and saddles in the DFT code, from a learned potential's search, with the other methods as single points on those structures, scaled to their own lattices. They're at 0 K, with one defect in a small periodic cell. Each activation energy counts from the lowest state in its own cell, so a boundary that binds the mover can have a higher one than the crystal and still carry more. H, B, C, N and O were made to travel only as interstitials. This sort missed its lab check, of activation energies in metals. Differences between guests in one metal were off by 0.41 eV, or 148% of their measured size. Differences between metals' self-diffusion were off by 0.50 eV, or 54% of their measured size. Most guests' measurements are of the triple product, which includes segregation, and were compared with the route's top over the guest in the perfect crystal. The median of three of our higher-energy boundaries stood for a polycrystal. Each was taken in its easiest direction, though a real polycrystal needs the harder ones too."], "members": [{"member": "Cu (fcc)", "r²SCAN": 1.3, "PBEsol": 1.36, "RPBE": 1.08}, {"member": "Mo (bcc)", "r²SCAN": 3.86, "PBEsol": 3.75, "RPBE": 3.48}, {"member": "Rh (fcc)", "r²SCAN": 2.45, "PBEsol": 2.67, "RPBE": 2.24}, {"member": "W (bcc)", "r²SCAN": 4.75, "PBEsol": 4.56, "RPBE": 4.29}, {"member": "Ir (fcc)", "r²SCAN": 2.99, "PBEsol": 3.07, "RPBE": 2.68}], "agreement": {"margin": 0.05, "all methods": {"on_each_member's_sign": {"agree": 5, "disagree": 0}, "on_each_pair's_order": {"agree": 10, "disagree": 0}}, "PBEsol against r²SCAN": {"on_each_member's_sign": {"agree": 5, "disagree": 0}, "on_each_pair's_order": {"agree": 10, "disagree": 0}, "mean_difference": 0.012, "mean_absolute_difference_as_percent_of_the_mean_size": 4.3, "mean_absolute_difference_in_changes_between_members_as_percent_of_their_mean_size": 12.2}, "RPBE against r²SCAN": {"on_each_member's_sign": {"agree": 5, "disagree": 0}, "on_each_pair's_order": {"agree": 10, "disagree": 0}, "mean_difference": -0.316, "mean_absolute_difference_as_percent_of_the_mean_size": 10.3, "mean_absolute_difference_in_changes_between_members_as_percent_of_their_mean_size": 7.9}}}, {"quantity": "segregation energy of the lowest state, in eV (negative where it's bound)", "methods_and_checks": ["r²SCAN forms and saddles in the DFT code, from a learned potential's search, with the other methods as single points on those structures, scaled to their own lattices. They're at 0 K, with one defect in a small periodic cell. Each activation energy counts from the lowest state in its own cell, so a boundary that binds the mover can have a higher one than the crystal and still carry more. H, B, C, N and O were made to travel only as interstitials. This sort missed its lab check, of activation energies in metals. Differences between guests in one metal were off by 0.41 eV, or 148% of their measured size. Differences between metals' self-diffusion were off by 0.50 eV, or 54% of their measured size. Most guests' measurements are of the triple product, which includes segregation, and were compared with the route's top over the guest in the perfect crystal. The median of three of our higher-energy boundaries stood for a polycrystal. Each was taken in its easiest direction, though a real polycrystal needs the harder ones too."], "members": [{"member": "Cu (fcc)", "r²SCAN": -0.09, "PBEsol": -0.11, "RPBE": -0.05}, {"member": "Mo (bcc)", "r²SCAN": -0.03, "PBEsol": 0.01, "RPBE": -0.02}, {"member": "Rh (fcc)", "r²SCAN": -0.09, "PBEsol": -0.11, "RPBE": -0.09}, {"member": "W (bcc)", "r²SCAN": -0.19, "PBEsol": -0.12, "RPBE": -0.14}, {"member": "Ir (fcc)", "r²SCAN": -0.11, "PBEsol": -0.09, "RPBE": -0.09}], "agreement": {"margin": 0.05, "all methods": {"on_each_member's_sign": {"agree": 3, "disagree": 0, "too_close_to_tell": 2}, "on_each_pair's_order": {"agree": 3, "disagree": 0, "too_close_to_tell": 7}}, "PBEsol against r²SCAN": {"on_each_member's_sign": {"agree": 4, "disagree": 0, "too_close_to_tell": 1}, "on_each_pair's_order": {"agree": 4, "disagree": 0, "too_close_to_tell": 6}, "mean_difference": 0.018, "mean_absolute_difference_as_percent_of_the_mean_size": 33.3, "mean_absolute_difference_in_changes_between_members_as_percent_of_their_mean_size": 70.6}, "RPBE against r²SCAN": {"on_each_member's_sign": {"agree": 3, "disagree": 0, "too_close_to_tell": 2}, "on_each_pair's_order": {"agree": 4, "disagree": 0, "too_close_to_tell": 6}, "mean_difference": 0.024, "mean_absolute_difference_as_percent_of_the_mean_size": 23.5, "mean_absolute_difference_in_changes_between_members_as_percent_of_their_mean_size": 38.2}}}, {"quantity": "activation energy in the easiest direction less the perfect crystal's, in eV", "methods_and_checks": ["r²SCAN forms and saddles in the DFT code, from a learned potential's search, with the other methods as single points on those structures, scaled to their own lattices. They're at 0 K, with one defect in a small periodic cell. Each activation energy counts from the lowest state in its own cell, so a boundary that binds the mover can have a higher one than the crystal and still carry more. H, B, C, N and O were made to travel only as interstitials. This sort missed its lab check, of activation energies in metals. Differences between guests in one metal were off by 0.41 eV, or 148% of their measured size. Differences between metals' self-diffusion were off by 0.50 eV, or 54% of their measured size. Most guests' measurements are of the triple product, which includes segregation, and were compared with the route's top over the guest in the perfect crystal. The median of three of our higher-energy boundaries stood for a polycrystal. Each was taken in its easiest direction, though a real polycrystal needs the harder ones too."], "members": [{"member": "Cu (fcc)", "r²SCAN": -0.58, "PBEsol": -0.62, "RPBE": -0.55}, {"member": "Mo (bcc)", "r²SCAN": -0.59, "PBEsol": -0.52, "RPBE": -0.5}, {"member": "Rh (fcc)", "r²SCAN": -1.02, "PBEsol": -1.14, "RPBE": -0.96}, {"member": "W (bcc)", "r²SCAN": -0.76, "PBEsol": -0.66, "RPBE": -0.63}, {"member": "Ir (fcc)", "r²SCAN": -1.12, "PBEsol": -1.37, "RPBE": -1.17}], "agreement": {"margin": 0.05, "all methods": {"on_each_member's_sign": {"agree": 5, "disagree": 0}, "on_each_pair's_order": {"agree": 8, "disagree": 0, "too_close_to_tell": 2}}, "PBEsol against r²SCAN": {"on_each_member's_sign": {"agree": 5, "disagree": 0}, "on_each_pair's_order": {"agree": 8, "disagree": 0, "too_close_to_tell": 2}, "mean_difference": -0.048, "mean_absolute_difference_as_percent_of_the_mean_size": 14.3, "mean_absolute_difference_in_changes_between_members_as_percent_of_their_mean_size": 58.9}, "RPBE against r²SCAN": {"on_each_member's_sign": {"agree": 5, "disagree": 0}, "on_each_pair's_order": {"agree": 9, "disagree": 0, "too_close_to_tell": 1}, "mean_difference": 0.052, "mean_absolute_difference_as_percent_of_the_mean_size": 8.8, "mean_absolute_difference_in_changes_between_members_as_percent_of_their_mean_size": 27.8}}}, {"quantity": "activation energy of that mover's dilute flux in the easiest direction less the perfect crystal's, in eV (with the segregation energy counted)", "methods_and_checks": ["r²SCAN forms and saddles in the DFT code, from a learned potential's search, with the other methods as single points on those structures, scaled to their own lattices. They're at 0 K, with one defect in a small periodic cell. Each activation energy counts from the lowest state in its own cell, so a boundary that binds the mover can have a higher one than the crystal and still carry more. H, B, C, N and O were made to travel only as interstitials. This sort missed its lab check, of activation energies in metals. Differences between guests in one metal were off by 0.41 eV, or 148% of their measured size. Differences between metals' self-diffusion were off by 0.50 eV, or 54% of their measured size. Most guests' measurements are of the triple product, which includes segregation, and were compared with the route's top over the guest in the perfect crystal. The median of three of our higher-energy boundaries stood for a polycrystal. Each was taken in its easiest direction, though a real polycrystal needs the harder ones too."], "members": [{"member": "Cu (fcc)", "r²SCAN": -0.67, "PBEsol": -0.73, "RPBE": -0.6}, {"member": "Mo (bcc)", "r²SCAN": -0.62, "PBEsol": -0.51, "RPBE": -0.52}, {"member": "Rh (fcc)", "r²SCAN": -1.11, "PBEsol": -1.25, "RPBE": -1.05}, {"member": "W (bcc)", "r²SCAN": -0.94, "PBEsol": -0.77, "RPBE": -0.77}, {"member": "Ir (fcc)", "r²SCAN": -1.23, "PBEsol": -1.46, "RPBE": -1.26}], "agreement": {"margin": 0.05, "all methods": {"on_each_member's_sign": {"agree": 5, "disagree": 0}, "on_each_pair's_order": {"agree": 8, "disagree": 0, "too_close_to_tell": 2}}, "PBEsol against r²SCAN": {"on_each_member's_sign": {"agree": 5, "disagree": 0}, "on_each_pair's_order": {"agree": 8, "disagree": 0, "too_close_to_tell": 2}, "mean_difference": -0.03, "mean_absolute_difference_as_percent_of_the_mean_size": 15.5, "mean_absolute_difference_in_changes_between_members_as_percent_of_their_mean_size": 63.3}, "RPBE against r²SCAN": {"on_each_member's_sign": {"agree": 5, "disagree": 0}, "on_each_pair's_order": {"agree": 9, "disagree": 0, "too_close_to_tell": 1}, "mean_difference": 0.074, "mean_absolute_difference_as_percent_of_the_mean_size": 9.4, "mean_absolute_difference_in_changes_between_members_as_percent_of_their_mean_size": 26.5}}}]}